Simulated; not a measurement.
{"material": "amorphous Si₇₄Al₁₇Ti₉ oxide", "family": "silicate, aluminate and oxynitride glasses", "design": {"Al": 17, "Mg": 0, "Sr": 0, "La": 0, "Y": 0, "Sc": 0, "Ta": 0, "Ti": 9, "nitrogen": 0}, "nominal_atomic_percent": {"Si": 25.39, "Al": 5.83, "Ti": 3.09, "O": 65.69}, "method": "One small cell of this glass, which a learned potential quenched from the melt. r²SCAN in the DFT code relaxed the atoms without spin, in a cell whose volume the potential had set, and HSE06 was run on the result. A gap lies between a cell's highest filled and lowest empty levels at Γ, so tail and defect states count. The formation energy is from the elements' crystals and O₂ and N₂ molecules, with no correction. The quench is many orders of magnitude faster than any real melt's, and the glass has no hydrogen or pores, so a deposited film may be denser or lighter. This composition may crystallise or unmix when it is really melted.", "check_against_measurements": "None of these values has been checked against measurements.", "atoms_in_the_cell": {"Al": 4, "O": 52, "Si": 20, "Ti": 3}, "shows_crystalline_order": false, "formation_energy_ev_per_atom": -2.951, "r2scan_gap_ev": 3.381, "hse06_gap_ev": 4.709, "relaxation": {"converged": true, "steps": 9, "energy_change_ev": -0.116, "largest_force_left_ev_per_angstrom": 0.041}, "structure_from_the_learned_potential": {"cubic_cell_side_angstrom": 10.561, "positions_angstrom": {"Al": [[8.628, 0.219, 2.671], [6.757, 9.123, 0.888], [3.9, 0.086, 1.159], [1.167, 0.419, 0.227]], "O": [[5.02, 9.246, 1.427], [7.885, 9.102, 2.309], [7.805, 4.931, 1.666], [5.662, 0.826, 5.694], [4.622, 1.351, 2.017], [1.808, 5.255, 0.234], [4.702, 9.054, 5.374], [8.682, 6.233, 3.631], [0.607, 0.104, 5.967], [1.141, 3.216, 1.903], [6.027, 2.794, 3.813], [7.668, 7.194, 8.18], [5.201, 5.66, 1.322], [6.719, 5.207, 9.831], [7.27, 1.153, 2.287], [9.127, 7.617, 0.61], [6.271, 7.706, 10.465], [0.608, 1.729, 9.699], [7.022, 9.714, 7.98], [4.698, 7.174, 3.533], [7.234, 2.899, 6.257], [9.439, 8.995, 8.865], [2.795, 7.577, 1.487], [3.61, 6.807, 6.029], [0.998, 4.345, 8.551], [0.235, 6.859, 9.419], [3.469, 4.641, 7.46], [0.026, 8.487, 2.871], [9.076, 0.02, 4.302], [2.216, 10.457, 1.808], [0.934, 1.961, 4.159], [2.923, 0.366, 10.106], [3.056, 0.554, 5.066], [2.48, 8.376, 4.108], [0.598, 9.308, 0.156], [10.386, 5.494, 2.007], [8.892, 0.937, 6.747], [2.033, 2.457, 6.486], [2.566, 6.641, 8.548], [5.154, 6.613, 8.222], [3.81, 2.275, 8.391], [10.056, 3.903, 10.55], [7.555, 10.312, 10.494], [9.369, 3.097, 8.065], [3.805, 10.404, 7.469], [4.568, 3.095, 5.909], [10.126, 1.053, 2.001], [7.257, 1.722, 8.629], [6.069, 3.201, 1.087], [5.274, 0.377, 9.579], [9.002, 8.932, 6.362], [9.447, 3.427, 3.259]], "Si": [[0.628, 4.475, 1.016], [1.631, 1.257, 5.43], [3.427, 3.111, 7.04], [3.889, 0.73, 8.823], [1.412, 5.768, 9.274], [8.196, 2.211, 7.399], [9.003, 4.911, 2.725], [3.857, 7.809, 4.777], [6.0, 2.102, 2.305], [8.273, 8.67, 7.801], [6.855, 0.266, 9.162], [10.168, 8.207, 10.06], [6.466, 6.693, 9.183], [3.753, 6.21, 7.53], [0.005, 3.155, 9.17], [6.445, 4.729, 0.816], [0.106, 2.359, 2.842], [5.929, 2.413, 5.378], [9.543, 10.39, 5.797], [4.311, 10.508, 5.902]], "Ti": [[1.779, 8.754, 2.469], [4.564, 7.315, 1.719], [9.089, 7.65, 2.44]]}}, "structure_relaxed_by_dft": {"cubic_cell_side_angstrom": 10.561, "positions_angstrom": {"Al": [[8.533, 0.22, 2.739], [6.728, 9.183, 0.891], [3.902, 0.126, 1.152], [1.233, 0.347, 0.084]], "O": [[4.996, 9.284, 1.442], [7.848, 9.081, 2.316], [7.801, 5.01, 1.709], [5.712, 0.809, 5.572], [4.525, 1.454, 1.999], [1.804, 5.192, 0.238], [4.705, 9.064, 5.357], [8.745, 6.283, 3.637], [0.624, 0.065, 5.945], [1.096, 3.158, 1.92], [6.022, 2.852, 3.797], [7.634, 7.204, 8.199], [5.194, 5.668, 1.346], [6.73, 5.233, 9.86], [7.111, 1.056, 2.324], [9.19, 7.605, 0.643], [6.258, 7.724, 10.504], [0.606, 1.675, 9.64], [7.054, 9.732, 8.001], [4.696, 7.193, 3.531], [7.279, 2.862, 6.211], [9.426, 8.963, 8.903], [2.812, 7.569, 1.513], [3.586, 6.863, 6.042], [1.025, 4.292, 8.548], [0.223, 6.784, 9.414], [3.458, 4.655, 7.372], [0.035, 8.522, 2.862], [9.003, 10.546, 4.365], [2.2, 10.457, 1.747], [0.889, 1.959, 4.191], [2.974, 0.342, 10.053], [3.061, 0.56, 5.017], [2.494, 8.42, 4.07], [0.676, 9.234, 0.108], [10.396, 5.462, 1.997], [8.939, 0.905, 6.81], [2.051, 2.416, 6.492], [2.557, 6.608, 8.567], [5.123, 6.613, 8.261], [3.796, 2.331, 8.432], [10.069, 3.859, 10.533], [7.569, 10.341, 10.502], [9.384, 3.106, 8.041], [3.881, 10.496, 7.418], [4.596, 3.025, 5.943], [9.974, 1.086, 2.097], [7.272, 1.75, 8.614], [6.122, 3.213, 1.088], [5.309, 0.421, 9.584], [9.024, 8.899, 6.399], [9.401, 3.453, 3.298]], "Si": [[0.619, 4.423, 1.023], [1.633, 1.239, 5.422], [3.428, 3.107, 7.042], [3.945, 0.776, 8.796], [1.418, 5.708, 9.281], [8.219, 2.203, 7.38], [9.022, 4.942, 2.758], [3.852, 7.835, 4.772], [5.943, 2.135, 2.309], [8.27, 8.66, 7.821], [6.884, 0.295, 9.164], [10.201, 8.151, 10.045], [6.447, 6.707, 9.211], [3.739, 6.218, 7.528], [0.006, 3.122, 9.155], [6.459, 4.759, 0.843], [0.036, 2.358, 2.886], [5.957, 2.409, 5.35], [9.555, 10.354, 5.829], [4.343, 10.543, 5.838]], "Ti": [[1.78, 8.772, 2.44], [4.581, 7.328, 1.723], [9.099, 7.684, 2.445]]}}, "run_times": ["a learned potential's quench at 7 K/ps in LAMMPS, 4 melts to a run, 4 runs (399 to 402 atoms): 2,971 to 3,093 s each on 4 vCPUs (AMD EPYC).", "a learned potential's quench of 6 small cells in LAMMPS (79 atoms): 183 s on 4 vCPUs (AMD EPYC).", "r²SCAN relaxation, 6 runs (79 to 81 atoms): 36 to 83 s each on 16 vCPUs (Intel Xeon).", "r²SCAN single point, 6 runs (79 to 81 atoms): 12 to 23 s each on 16 vCPUs (Intel Xeon).", "HSE06 single point, 6 runs (79 to 81 atoms): 16 to 39 s each on 16 vCPUs (Intel Xeon)."]}